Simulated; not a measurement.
{"material": "F-43m ZnTe(110) on P4₂/mnm CoF₂(110)", "family": "junctions of semiconductors and insulators", "design": {"substrate": "CoF2", "film": "ZnTe", "fit": 1}, "method": "One abrupt interface between two stoichiometric slabs in vacuum, at 0 K, with the film strained to the substrate. Indices are on the axes of each space group's standard setting. Each crystal was relaxed beforehand in r²SCAN+rVV10 in VASP. The learned potential PET-MAD ranked its faces and endings, and with D3 chose the arrangement, and but for magnetic metals and some other magnets set the film's thinning and inner displacements and each slab's far face, which DFT holds as they are. r²SCAN+rVV10 in our DFT code (PAW, 480 eV, dipole correction) relaxed up to 6 Å on each side of the interface, and the same atoms of each slab alone, for up to three pairs of endings. The values are those of the pair with the highest work of separation less the cost of its two cuts, which is the potential's less what the bare slabs gain in DFT. Band edges are those of the unstrained bulk crystals in HSE06, plus any spin–orbit shift from r²SCAN in VASP, lined up by the atoms' potentials in each slab's middle, and followed to the interface along any field there.", "check_against_measurements": {"summary": "The valence offsets were compared with published measurements on 103 pairs, whatever face was measured, and the conduction offsets on 40, many of them derived from measured gaps. They were 0.91 and 0.93 eV off (root mean square). Half of the valence offsets were within 0.38 eV, but 19 missed by over 1 eV, and the worst by 3.9 eV. Sorted afterwards, those with a face that is said to be made neutral by a partly filled plane, or with a warning of a field, did no better than predicting no change, and those with a gap of over 6 eV were about 1.2 eV off. The work and the dipole are unchecked. About a fifth of the library was added after this comparison: most of its magnets, ordered alloys and semimetals, every crystal of over 24 atoms, and those with Pr, Nd or a noble gas.", "properties": {"valence offset": {"bar": "missed, with a mean error in a change of 0.92 eV, against a bar of 0.35 and 1.76 for predicting no change", "least_change_taken_as_resolved": "0.95 eV"}, "conduction offset": {"bar": "missed, with a mean error in a change of 0.70 eV, against a bar of 0.35 and 1.42 for predicting no change", "least_change_taken_as_resolved": "0.95 eV"}}}, "known_limit": "Our DFT code often warns that a k-mesh, which is shifted off Γ, lacks the crystal's symmetry. For 107 bulk crystals with that warning, the HSE06 gaps were within 0.1 eV of VASP's. Its effect on the slabs is untested.", "warnings": ["HSE06 can miss a magnet's gap by over 1 eV. It makes those of iron(III)'s and chromium(III)'s oxides too wide, and those of manganese(II)'s compounds too narrow.", "Nothing tests how far the two crystals would react in time, or whether this interface could be grown. Other faces, endings or oxygen contents can give very different values."], "caution": "Some of these results are doubtful; see the notes after them.", "substrate": {"formula": "CoF2", "space_group": "P4_2/mnm", "lattice_lengths_A": [4.632, 4.632, 3.179], "face": "(110)", "cells_in_the_ending": 1, "outer_planes_before_relaxing": "F, Co₂F₂ at 1.3 Å, F at 2.6 Å", "on_the_relaxed_bare_face": "each element's outermost atom lies at a depth of 0.0 Å for F and 1.1 Å for Co", "space_group_note": "The group is that without the spins. The cell was relaxed in a magnetic order of lower symmetry.", "hse06_gap_eV": 4.97, "r2scan_rvv10_gap_without_spin_orbit_coupling_eV": 1.71, "spin_orbit_coupling_included": false, "bare_ionisation_energy_eV": 7.98, "bare_electron_affinity_eV": 3.01}, "film": {"formula": "ZnTe", "space_group": "F-43m", "lattice_lengths_A": [6.085, 6.085, 6.085], "face": "(110)", "cells_in_the_ending": 1, "outer_planes_before_relaxing": "ZnTe, ZnTe at 2.2 Å", "on_the_relaxed_bare_face": "each element's outermost atom lies at a depth of 0.0 Å for Te and 0.7 Å for Zn", "note": "The lattice lengths are the unstrained crystal's, and the bare levels the strained film's.", "hse06_gap_eV": 2.03, "r2scan_rvv10_gap_without_spin_orbit_coupling_eV": 1.83, "spin_orbit_coupling_included": true, "bare_ionisation_energy_eV": 5.39, "bare_electron_affinity_eV": 3.35}, "fit": "3 cells of ZnTe(110) on 4 of CoF₂(110), with [001] along [001], in 83.3 Å² and 198 atoms; the film is strained by +4.5% and +1.5% in the plane and −2.0% along its normal", "values": {"valence_offset_eV": 2.23, "conduction_offset_eV": -0.71, "work_of_separation_J_per_m2": 0.36, "shortest_distance_across_A": 2.13, "interface_dipole_eV": -0.36, "alignment": "straddling (type I), with the lower conduction edge in ZnTe and the higher valence edge in ZnTe"}, "standard_errors": {}, "definitions": {"valence_offset_eV": "The film's valence edge less the substrate's.", "conduction_offset_eV": "The film's conduction edge less the substrate's.", "work_of_separation_J_per_m2": "The energy to part the interface into two relaxed slabs, with the film still strained.", "shortest_distance_across_A": "The shortest distance between an atom of the substrate and one of the film.", "interface_dipole_eV": "How far joining raises the film's levels against the substrate's, from where a common vacuum level puts them."}, "search": ["the learned potential PET-MAD, with D3's dispersion, relaxed 32 placings, and has a work of separation of 0.36 J/m² for this one", "CoF₂ ends, before relaxing and in one cell of its face, in F, Co₂F₂ at 1.3 Å, F at 2.6 Å", "ZnTe ends, before relaxing and in one cell of its face, in ZnTe, ZnTe at 2.2 Å", "the potential has no spin, and was given Zn in place of Co"], "other_endings": [], "bonding": "shortest distance across 2.13 Å (Zn–F, the film's atom first); contacts within 1.17 times their covalent radii and 0.7 Å of both atoms' shortest: Te–Co 1.2 per nm² at 2.91 Å", "magnetism": ["bulk CoF₂ is antiferromagnetic, with 2.7 µB on Co, which came lowest from 7 collinear starts in VASP's r²SCAN before it was relaxed; longer and non-collinear orders weren't tried, and the real crystal's may differ", "in our DFT code's spheres, which differ from VASP's, its magnetic atoms nearest the interface have 2.5 to 2.6 µB on Co, against 2.6 µB on Co at the bare face; inside the slab they have 2.6 µB on Co", "CoF₂'s cells are counted as magnetic ones, and its slab's moments needn't cancel", "with spins started as in the bulk, the joined cell has 0.0 µB, and its parts 0.0"], "moments_of_the_structures_atoms_bohr_magnetons": [-0.09, 2.54, -2.56, 0.04, 0.04, -0.0, -0.01, 2.58, -2.58, 0.02, 0.02, -0.03, -0.03, 2.58, -2.58, 0.02, 0.02, -0.02, -0.02, 2.58, -2.58, 0.02, 0.02, -0.02, -0.02, 2.6, -2.57, 0.02, 0.02, -0.0, -0.02, 2.54, -2.55, 0.03, 0.03, -0.06, -0.09, 2.54, -2.56, 0.04, 0.04, -0.0, -0.01, 2.58, -2.58, 0.02, 0.02, -0.03, -0.03, 2.58, -2.58, 0.02, 0.02, -0.02, -0.02, 2.58, -2.58, 0.02, 0.02, -0.02, -0.02, 2.6, -2.59, 0.02, 0.02, -0.01, -0.02, 2.54, -2.55, 0.03, 0.03, -0.06, -0.09, 2.54, -2.56, 0.04, 0.04, -0.0, -0.01, 2.58, -2.58, 0.02, 0.02, -0.03, -0.03, 2.58, -2.58, 0.02, 0.02, -0.02, -0.02, 2.58, -2.58, 0.02, 0.02, -0.02, -0.03, 2.58, -2.57, 0.02, 0.02, -0.01, -0.01, 2.57, -2.57, 0.03, 0.03, -0.09, -0.09, 2.54, -2.56, 0.04, 0.04, -0.0, -0.01, 2.58, -2.58, 0.02, 0.02, -0.03, -0.03, 2.58, -2.58, 0.02, 0.02, -0.02, -0.02, 2.58, -2.58, 0.02, 0.02, -0.02, -0.02, 2.58, -2.59, 0.02, 0.02, -0.03, -0.01, 2.58, -2.57, 0.03, 0.03, -0.09, 0.0, 0.0, 0.0, 0.0, 0.0, 0.0, 0.0, 0.0, 0.0, 0.0, 0.0, 0.0, -0.0, 0.0, -0.0, -0.0, -0.0, 0.01, 0.0, 0.0, 0.0, 0.0, 0.0, 0.0, 0.0, 0.0, -0.0, 0.0, 0.0, 0.0, -0.0, 0.0, 0.0, 0.0, 0.0, 0.03, 0.0, 0.0, 0.0, 0.0, 0.0, 0.0, 0.0, 0.0, -0.0, 0.0, 0.0, 0.0, -0.0, 0.0, -0.0, 0.0, 0.0, 0.01], "structure": {"cell_A": [[6.358, 0.0, 0.0], [0.0, 13.1, 0.0], [0.0, 0.0, 51.2]], "symbols": "F Co Co F F F F Co Co F F F F Co Co F F F F Co Co F F F F Co Co F F F F Co Co F F F F Co Co F F F F Co Co F F F F Co Co F F F F Co Co F F F F Co Co F F F F Co Co F F F F Co Co F F F F Co Co F F F F Co Co F F F F Co Co F F F F Co Co F F F F Co Co F F F F Co Co F F F F Co Co F F F F Co Co F F F F Co Co F F F F Co Co F F F F Co Co F F F Zn Te Zn Te Zn Te Zn Te Zn Te Zn Te Zn Te Zn Te Zn Te Zn Te Zn Te Zn Te Zn Te Zn Te Zn Te Zn Te Zn Te Zn Te Zn Te Zn Te Zn Te Zn Te Zn Te Zn Te Zn Te Zn Te Zn Te", "substrate_atoms": 144, "positions_from_the_learned_potential_A": [[0.0, 13.1, 6.66], [0.0, 3.28, 8.02], [1.59, 0.0, 7.78], [1.59, 2.07, 7.81], [1.59, 4.49, 7.83], [0.0, 0.01, 9.22], [0.0, 3.27, 9.98], [6.36, 13.1, 11.21], [1.59, 3.27, 11.29], [1.59, 5.26, 11.25], [1.59, 1.29, 11.25], [0.0, 3.28, 12.54], [0.0, 0.0, 13.24], [0.0, 3.28, 14.53], [1.59, 0.0, 14.53], [1.59, 1.99, 14.53], [1.59, 4.56, 14.53], [0.0, 0.0, 15.82], [0.0, 3.28, 16.52], [0.0, 0.0, 17.81], [1.59, 3.28, 17.81], [1.59, 5.26, 17.81], [1.59, 1.29, 17.81], [0.0, 3.28, 19.09], [0.0, 0.0, 19.79], [0.0, 3.27, 21.09], [1.59, 13.1, 21.03], [1.57, 1.97, 21.09], [1.58, 4.54, 21.15], [0.02, 13.1, 22.39], [0.02, 3.17, 23.18], [0.02, 13.1, 24.31], [1.57, 3.31, 24.47], [1.55, 5.33, 24.43], [1.58, 1.24, 24.68], [6.29, 3.57, 25.77], [0.0, 6.55, 6.66], [0.0, 9.83, 8.02], [1.59, 6.55, 7.78], [1.59, 8.62, 7.81], [1.59, 11.04, 7.83], [0.0, 6.56, 9.22], [0.0, 9.82, 9.98], [6.36, 6.55, 11.21], [1.59, 9.82, 11.29], [1.59, 11.81, 11.25], [1.59, 7.84, 11.25], [0.0, 9.83, 12.54], [0.0, 6.55, 13.24], [0.0, 9.83, 14.53], [1.59, 6.55, 14.53], [1.59, 8.54, 14.53], [1.59, 11.11, 14.53], [0.0, 6.55, 15.82], [0.0, 9.83, 16.52], [0.0, 6.55, 17.81], [1.59, 9.83, 17.81], [1.59, 11.81, 17.81], [1.59, 7.84, 17.81], [0.0, 9.83, 19.09], [0.0, 6.55, 19.79], [0.0, 9.83, 21.09], [1.62, 6.55, 21.04], [1.58, 8.56, 21.15], [1.57, 11.13, 21.09], [0.02, 6.55, 22.27], [0.03, 9.94, 23.17], [0.01, 6.55, 24.19], [1.57, 9.78, 24.47], [1.58, 11.86, 24.68], [1.55, 7.77, 24.43], [6.29, 9.53, 25.77], [3.18, 13.1, 6.66], [3.18, 3.28, 8.02], [4.77, 0.0, 7.78], [4.77, 2.07, 7.81], [4.77, 4.49, 7.83], [3.18, 0.01, 9.22], [3.18, 3.27, 9.98], [3.18, 13.1, 11.21], [4.77, 3.27, 11.29], [4.77, 5.26, 11.25], [4.77, 1.29, 11.25], [3.18, 3.28, 12.54], [3.18, 0.0, 13.24], [3.18, 3.28, 14.53], [4.77, 0.0, 14.53], [4.77, 1.99, 14.53], [4.77, 4.56, 14.53], [3.18, 0.0, 15.82], [3.18, 3.28, 16.52], [3.18, 0.0, 17.81], [4.77, 3.28, 17.81], [4.77, 5.26, 17.81], [4.77, 1.29, 17.81], [3.18, 3.28, 19.09], [3.18, 0.0, 19.79], [3.17, 3.26, 21.07], [4.76, 13.1, 21.05], [4.78, 1.97, 21.13], [4.77, 4.54, 21.17], [3.16, 13.1, 22.44], [3.14, 3.11, 23.07], [3.18, 13.1, 24.4], [4.73, 3.3, 24.35], [4.84, 5.3, 24.22], [4.8, 1.24, 24.53], [3.17, 3.62, 25.53], [3.18, 6.55, 6.66], [3.18, 9.83, 8.02], [4.77, 6.55, 7.78], [4.77, 8.62, 7.81], [4.77, 11.04, 7.83], [3.18, 6.56, 9.22], [3.18, 9.82, 9.98], [3.18, 6.55, 11.21], [4.77, 9.82, 11.29], [4.77, 11.81, 11.25], [4.77, 7.84, 11.25], [3.18, 9.83, 12.54], [3.18, 6.55, 13.24], [3.18, 9.83, 14.53], [4.77, 6.55, 14.53], [4.77, 8.54, 14.53], [4.77, 11.11, 14.53], [3.18, 6.55, 15.82], [3.18, 9.83, 16.52], [3.18, 6.55, 17.81], [4.77, 9.83, 17.81], [4.77, 11.81, 17.81], [4.77, 7.84, 17.81], [3.18, 9.83, 19.09], [3.18, 6.55, 19.79], [3.17, 9.84, 21.08], [4.74, 6.55, 21.07], [4.77, 8.56, 21.17], [4.78, 11.13, 21.12], [3.16, 6.55, 22.43], [3.14, 9.99, 23.07], [3.21, 6.55, 24.49], [4.73, 9.8, 24.35], [4.8, 11.86, 24.53], [4.83, 7.8, 24.22], [3.17, 9.48, 25.53], [5.3, 13.1, 43.84], [4.08, 2.18, 44.54], [2.59, 2.18, 42.36], [1.04, 13.1, 42.29], [5.76, 13.09, 40.18], [4.2, 2.17, 40.21], [2.59, 2.17, 38.1], [1.03, 13.08, 38.1], [5.77, 13.08, 35.99], [4.21, 2.17, 35.99], [2.59, 2.17, 33.88], [1.03, 13.08, 33.88], [5.7, 13.09, 31.84], [4.22, 2.22, 31.84], [2.56, 2.26, 29.74], [1.16, 13.1, 29.92], [5.42, 13.1, 28.53], [4.11, 1.98, 27.71], [5.3, 4.36, 43.84], [4.08, 6.55, 44.54], [2.59, 6.55, 42.36], [1.04, 4.36, 42.29], [5.76, 4.36, 40.18], [4.2, 6.54, 40.21], [2.59, 6.53, 38.1], [1.03, 4.35, 38.1], [5.77, 4.35, 35.99], [4.21, 6.53, 35.99], [2.59, 6.53, 33.88], [1.03, 4.35, 33.88], [5.8, 4.41, 31.71], [4.16, 6.54, 31.69], [2.61, 6.55, 29.45], [0.99, 4.39, 29.54], [5.49, 4.2, 27.57], [4.16, 6.55, 27.25], [5.3, 8.73, 43.84], [4.08, 10.92, 44.54], [2.59, 10.91, 42.36], [1.04, 8.73, 42.29], [5.76, 8.72, 40.18], [4.2, 10.91, 40.21], [2.59, 10.9, 38.1], [1.03, 8.72, 38.1], [5.77, 8.72, 35.99], [4.21, 10.9, 35.99], [2.59, 10.9, 33.88], [1.03, 8.72, 33.88], [5.79, 8.67, 31.71], [4.22, 10.86, 31.83], [2.56, 10.82, 29.74], [0.99, 8.7, 29.54], [5.49, 8.9, 27.57], [4.11, 11.11, 27.71]], "relaxed_positions_A": [[0.0, 13.1, 6.66], [0.0, 3.28, 8.02], [1.59, 0.0, 7.78], [1.59, 2.07, 7.81], [1.59, 4.49, 7.83], [0.0, 0.01, 9.22], [0.0, 3.27, 9.98], [6.36, 13.1, 11.21], [1.59, 3.27, 11.29], [1.59, 5.26, 11.25], [1.59, 1.29, 11.25], [0.0, 3.28, 12.54], [0.0, 0.0, 13.24], [0.0, 3.28, 14.53], [1.59, 0.0, 14.53], [1.59, 1.99, 14.53], [1.59, 4.56, 14.53], [0.0, 0.0, 15.82], [0.0, 3.28, 16.52], [0.0, 0.0, 17.81], [1.59, 3.28, 17.81], [1.59, 5.26, 17.81], [1.59, 1.29, 17.81], [0.0, 3.28, 19.09], [0.0, 0.0, 19.79], [-0.0, 3.27, 21.11], [1.6, 13.1, 21.08], [1.58, 1.98, 21.06], [1.58, 4.55, 21.11], [0.01, 13.1, 22.38], [0.01, 3.16, 23.13], [0.04, 13.1, 24.34], [1.56, 3.32, 24.45], [1.54, 5.33, 24.36], [1.59, 1.25, 24.62], [6.31, 3.6, 25.72], [0.0, 6.55, 6.66], [0.0, 9.83, 8.02], [1.59, 6.55, 7.78], [1.59, 8.62, 7.81], [1.59, 11.04, 7.83], [0.0, 6.56, 9.22], [0.0, 9.82, 9.98], [6.36, 6.55, 11.21], [1.59, 9.82, 11.29], [1.59, 11.81, 11.25], [1.59, 7.84, 11.25], [0.0, 9.83, 12.54], [0.0, 6.55, 13.24], [0.0, 9.83, 14.53], [1.59, 6.55, 14.53], [1.59, 8.54, 14.53], [1.59, 11.11, 14.53], [0.0, 6.55, 15.82], [0.0, 9.83, 16.52], [0.0, 6.55, 17.81], [1.59, 9.83, 17.81], [1.59, 11.81, 17.81], [1.59, 7.84, 17.81], [0.0, 9.83, 19.09], [0.0, 6.55, 19.79], [-0.0, 9.83, 21.11], [1.6, 6.55, 21.07], [1.58, 8.55, 21.12], [1.58, 11.12, 21.06], [0.01, 6.55, 22.3], [0.01, 9.94, 23.13], [-0.01, 6.55, 24.27], [1.57, 9.77, 24.45], [1.59, 11.84, 24.62], [1.55, 7.76, 24.38], [6.31, 9.49, 25.72], [3.18, 13.1, 6.66], [3.18, 3.28, 8.02], [4.77, 0.0, 7.78], [4.77, 2.07, 7.81], [4.77, 4.49, 7.83], [3.18, 0.01, 9.22], [3.18, 3.27, 9.98], [3.18, 13.1, 11.21], [4.77, 3.27, 11.29], [4.77, 5.26, 11.25], [4.77, 1.29, 11.25], [3.18, 3.28, 12.54], [3.18, 0.0, 13.24], [3.18, 3.28, 14.53], [4.77, 0.0, 14.53], [4.77, 1.99, 14.53], [4.77, 4.56, 14.53], [3.18, 0.0, 15.82], [3.18, 3.28, 16.52], [3.18, 0.0, 17.81], [4.77, 3.28, 17.81], [4.77, 5.26, 17.81], [4.77, 1.29, 17.81], [3.18, 3.28, 19.09], [3.18, 0.0, 19.79], [3.17, 3.26, 21.1], [4.76, 13.1, 21.1], [4.77, 1.98, 21.08], [4.76, 4.55, 21.12], [3.15, 13.1, 22.44], [3.14, 3.1, 23.07], [3.2, 13.1, 24.46], [4.74, 3.3, 24.42], [4.8, 5.29, 24.17], [4.81, 1.25, 24.42], [3.14, 3.71, 25.51], [3.18, 6.55, 6.66], [3.18, 9.83, 8.02], [4.77, 6.55, 7.78], [4.77, 8.62, 7.81], [4.77, 11.04, 7.83], [3.18, 6.56, 9.22], [3.18, 9.82, 9.98], [3.18, 6.55, 11.21], [4.77, 9.82, 11.29], [4.77, 11.81, 11.25], [4.77, 7.84, 11.25], [3.18, 9.83, 12.54], [3.18, 6.55, 13.24], [3.18, 9.83, 14.53], [4.77, 6.55, 14.53], [4.77, 8.54, 14.53], [4.77, 11.11, 14.53], [3.18, 6.55, 15.82], [3.18, 9.83, 16.52], [3.18, 6.55, 17.81], [4.77, 9.83, 17.81], [4.77, 11.81, 17.81], [4.77, 7.84, 17.81], [3.18, 9.83, 19.09], [3.18, 6.55, 19.79], [3.17, 9.84, 21.1], [4.75, 6.55, 21.1], [4.77, 8.55, 21.12], [4.77, 11.12, 21.08], [3.15, 6.55, 22.4], [3.14, 9.99, 23.08], [3.21, 6.54, 24.48], [4.74, 9.8, 24.42], [4.81, 11.85, 24.42], [4.8, 7.81, 24.18], [3.15, 9.4, 25.51], [5.3, 13.11, 43.81], [4.08, 2.19, 44.52], [2.59, 2.19, 42.34], [1.03, 13.11, 42.27], [5.75, 13.1, 40.15], [4.19, 2.18, 40.19], [2.58, 2.17, 38.07], [1.03, 13.09, 38.07], [5.76, 13.09, 35.96], [4.21, 2.18, 35.96], [2.58, 2.17, 33.86], [1.03, 13.09, 33.86], [5.71, 13.09, 31.82], [4.23, 2.23, 31.8], [2.58, 2.25, 29.72], [1.16, 13.1, 29.87], [5.44, 13.1, 28.47], [4.1, 1.99, 27.63], [5.3, 4.37, 43.81], [4.08, 6.56, 44.52], [2.59, 6.55, 42.34], [1.03, 4.37, 42.27], [5.75, 4.36, 40.15], [4.19, 6.55, 40.19], [2.58, 6.54, 38.07], [1.03, 4.36, 38.07], [5.76, 4.36, 35.96], [4.21, 6.54, 35.96], [2.58, 6.54, 33.86], [1.03, 4.36, 33.86], [5.8, 4.41, 31.71], [4.17, 6.54, 31.66], [2.63, 6.55, 29.44], [1.01, 4.39, 29.51], [5.5, 4.2, 27.61], [4.2, 6.55, 27.22], [5.3, 8.74, 43.81], [4.08, 10.92, 44.52], [2.59, 10.92, 42.34], [1.03, 8.74, 42.27], [5.75, 8.73, 40.15], [4.19, 10.92, 40.19], [2.58, 10.91, 38.07], [1.03, 8.73, 38.07], [5.76, 8.72, 35.96], [4.21, 10.91, 35.96], [2.58, 10.91, 33.86], [1.03, 8.73, 33.86], [5.8, 8.67, 31.71], [4.23, 10.86, 31.8], [2.58, 10.84, 29.72], [1.01, 8.7, 29.51], [5.5, 8.9, 27.61], [4.11, 11.11, 27.63]], "largest_force_eV_per_A": 0.055}, "notes_on_the_results": {"warnings": ["Alone, the slab of CoF₂ has states deep in its gap, as a face that isn't fully reconstructed does. Its bare levels, the dipole and the work may therefore be far from a real surface's, and so may the line-up where the crystals hardly bond.", "CoF₂'s d shells can be filled in several ways of nearly equal energy, and no lower one was sought, in the bulk or in a slab. Its gap and the work are less sure for that."]}, "run_times": ["structure search with the learned potential PET-MAD and D3 (198 atoms): 573 s on 16 vCPUs (AMD EPYC).", "r²SCAN+rVV10 potentials and edges of a bulk crystal in our DFT code, 2 runs (2 to 6 atoms): 4 to 6 s each on 16 vCPUs (AMD EPYC).", "HSE06 band edges of a bulk crystal in our DFT code, 2 runs (2 to 6 atoms): 8 to 26 s each on 16 vCPUs (AMD EPYC, Intel Xeon).", "r²SCAN+rVV10 relaxation of a slab in our DFT code (198 atoms): 3,403 s on 60 vCPUs (AMD EPYC).", "r²SCAN+rVV10 single point of a slab in our DFT code (198 atoms): 776 s on 60 vCPUs (AMD EPYC).", "r²SCAN+rVV10 relaxation of a slab in our DFT code, 2 runs (54 to 144 atoms): 45 to 2,005 s each on 16 vCPUs (AMD EPYC, Intel Xeon).", "r²SCAN+rVV10 single point of a slab in our DFT code, 2 runs (54 to 144 atoms): 58 to 762 s each on 16 vCPUs (AMD EPYC, Intel Xeon)."]}